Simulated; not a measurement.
{"material": "amorphous Si₉₅Ti₅ oxide", "family": "silicate, aluminate and oxynitride glasses", "design": {"Al": 0, "Mg": 0, "Sr": 0, "La": 0, "Y": 0, "Sc": 0, "Ta": 0, "Ti": 5, "nitrogen": 0}, "nominal_atomic_percent": {"Si": 31.67, "Ti": 1.67, "O": 66.67}, "method": "One small cell of this glass, which a learned potential quenched from the melt. r²SCAN in the DFT code relaxed the atoms without spin, in a cell whose volume the potential had set, and HSE06 was run on the result. A gap lies between a cell's highest filled and lowest empty levels at Γ, so tail and defect states count. The formation energy is from the elements' crystals and O₂ and N₂ molecules, with no correction. The quench is many orders of magnitude faster than any real melt's, and the glass has no hydrogen or pores, so a deposited film may be denser or lighter. This composition may crystallise or unmix when it is really melted.", "check_against_measurements": "None of these values has been checked against measurements.", "atoms_in_the_cell": {"O": 54, "Si": 26, "Ti": 1}, "shows_crystalline_order": false, "formation_energy_ev_per_atom": -2.952, "r2scan_gap_ev": 4.655, "hse06_gap_ev": 6.05, "relaxation": {"converged": true, "steps": 8, "energy_change_ev": -0.072, "largest_force_left_ev_per_angstrom": 0.022}, "structure_from_the_learned_potential": {"cubic_cell_side_angstrom": 10.771, "positions_angstrom": {"O": [[6.669, 1.615, 4.631], [10.198, 10.576, 1.531], [7.557, 5.964, 1.954], [7.69, 9.143, 6.933], [9.796, 9.118, 10.153], [7.808, 10.603, 0.37], [8.254, 6.865, 5.603], [4.846, 5.47, 1.692], [3.161, 5.944, 10.537], [2.247, 6.55, 2.133], [6.643, 8.595, 4.619], [5.968, 1.612, 10.628], [5.317, 8.434, 7.89], [0.575, 3.303, 0.355], [0.62, 9.007, 6.231], [4.345, 7.484, 5.691], [0.679, 10.531, 4.054], [2.48, 3.071, 7.099], [0.323, 2.53, 8.436], [3.011, 9.271, 7.118], [6.542, 3.891, 3.164], [5.578, 10.541, 6.223], [9.256, 9.126, 4.753], [7.521, 4.423, 6.457], [6.903, 2.501, 8.251], [2.64, 4.067, 1.706], [8.537, 8.394, 1.542], [5.005, 4.098, 7.415], [7.075, 5.033, 8.943], [6.377, 10.722, 8.671], [1.531, 1.701, 2.132], [3.122, 6.765, 8.028], [4.4, 1.789, 8.479], [8.649, 6.542, 10.406], [1.034, 8.549, 0.901], [0.396, 3.77, 3.168], [1.193, 9.64, 8.924], [5.754, 6.259, 3.918], [9.254, 5.931, 7.771], [1.403, 4.769, 9.017], [2.839, 10.128, 2.06], [1.416, 0.638, 6.991], [9.854, 4.865, 5.285], [10.29, 6.501, 1.728], [5.477, 10.481, 1.631], [8.889, 2.79, 3.969], [0.952, 7.171, 9.53], [0.64, 8.028, 3.589], [0.261, 2.611, 5.663], [4.512, 8.525, 3.216], [7.313, 1.643, 2.132], [4.427, 2.079, 5.818], [4.436, 0.308, 3.94], [9.536, 4.209, 9.65]], "Si": [[1.088, 2.224, 7.019], [4.321, 10.054, 2.689], [8.743, 6.813, 1.236], [8.746, 5.504, 6.276], [0.858, 7.385, 2.099], [0.106, 9.15, 4.684], [6.603, 4.029, 7.75], [6.622, 0.692, 1.034], [2.201, 6.162, 9.246], [6.182, 5.384, 2.638], [1.241, 3.258, 1.85], [0.301, 3.702, 9.573], [4.048, 2.773, 7.211], [8.632, 5.466, 9.216], [5.291, 7.718, 4.38], [7.997, 8.44, 5.488], [7.367, 2.524, 3.48], [9.079, 9.709, 0.73], [5.908, 1.456, 9.026], [0.566, 8.643, 10.05], [3.922, 7.936, 7.197], [1.52, 9.843, 7.325], [3.254, 5.52, 1.338], [5.298, 0.923, 5.139], [10.26, 3.483, 4.505], [6.246, 9.704, 7.438]], "Ti": [[1.113, 10.753, 2.302]]}}, "structure_relaxed_by_dft": {"cubic_cell_side_angstrom": 10.771, "positions_angstrom": {"O": [[6.687, 1.625, 4.629], [10.226, 10.535, 1.536], [7.543, 5.977, 1.962], [7.712, 9.108, 6.944], [9.775, 9.092, 10.141], [7.822, 10.59, 0.393], [8.264, 6.857, 5.553], [4.83, 5.482, 1.721], [3.134, 6.0, 10.575], [2.237, 6.576, 2.17], [6.61, 8.607, 4.663], [5.987, 1.592, 10.606], [5.313, 8.434, 7.85], [0.584, 3.307, 0.363], [0.591, 9.02, 6.194], [4.301, 7.489, 5.668], [0.627, 10.626, 4.086], [2.496, 3.049, 7.109], [0.339, 2.529, 8.441], [2.991, 9.262, 7.093], [6.551, 3.9, 3.168], [5.626, 10.582, 6.261], [9.226, 9.147, 4.726], [7.495, 4.433, 6.467], [6.903, 2.461, 8.213], [2.625, 4.093, 1.717], [8.548, 8.388, 1.558], [5.005, 4.077, 7.457], [7.093, 4.969, 8.976], [6.419, 10.671, 8.703], [1.523, 1.718, 2.153], [3.139, 6.777, 8.049], [4.428, 1.722, 8.442], [8.63, 6.535, 10.414], [1.048, 8.524, 0.836], [0.387, 3.789, 3.177], [1.159, 9.615, 8.889], [5.772, 6.254, 3.95], [9.204, 5.958, 7.768], [1.47, 4.745, 9.037], [2.826, 10.12, 2.115], [1.409, 0.632, 6.984], [9.844, 4.849, 5.311], [10.295, 6.495, 1.718], [5.467, 10.493, 1.629], [8.897, 2.789, 3.96], [0.914, 7.14, 9.476], [0.61, 8.156, 3.501], [0.276, 2.617, 5.67], [4.534, 8.506, 3.185], [7.301, 1.66, 2.12], [4.444, 2.099, 5.795], [4.467, 0.273, 3.963], [9.59, 4.246, 9.637]], "Si": [[1.099, 2.218, 7.026], [4.325, 10.047, 2.698], [8.738, 6.81, 1.242], [8.721, 5.504, 6.275], [0.852, 7.411, 2.066], [0.072, 9.213, 4.655], [6.607, 3.999, 7.764], [6.623, 0.689, 1.029], [2.205, 6.171, 9.255], [6.178, 5.39, 2.656], [1.233, 3.274, 1.86], [0.336, 3.704, 9.575], [4.069, 2.747, 7.214], [8.63, 5.462, 9.217], [5.277, 7.719, 4.384], [7.989, 8.437, 5.485], [7.37, 2.529, 3.476], [9.098, 9.689, 0.737], [5.933, 1.411, 9.004], [0.542, 8.615, 10.013], [3.913, 7.939, 7.182], [1.5, 9.83, 7.302], [3.24, 5.551, 1.366], [5.327, 0.929, 5.146], [10.258, 3.481, 4.519], [6.273, 9.688, 7.44]], "Ti": [[1.113, 0.003, 2.34]]}}, "run_times": ["a learned potential's quench at 7 K/ps in LAMMPS, 4 melts to a run, 4 runs (399 atoms): 3,412 to 3,499 s each on 4 vCPUs (AMD EPYC).", "a learned potential's quench of 6 small cells in LAMMPS (81 atoms): 179 s on 4 vCPUs (AMD EPYC).", "r²SCAN relaxation (81 atoms): 34 s on 16 vCPUs (AMD EPYC).", "r²SCAN single point, 6 runs (81 atoms): 9 to 15 s each on 16 vCPUs (AMD EPYC).", "HSE06 single point, 6 runs (81 atoms): 16 to 50 s each on 16 vCPUs (AMD EPYC).", "r²SCAN relaxation, 5 runs (81 atoms): 27 to 73 s each on 16 vCPUs (AMD EPYC, Intel Xeon)."]}